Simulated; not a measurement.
{"formula": "Fr2PS5", "space_group": "P-1", "property": "orbital make-up of the electronic states", "method": {"name": "r²SCAN+rVV10, with Löwdin's projections of the states", "program": "our DFT code", "known_error": "In our tests on 61 crystals, our DFT code and VASP agreed within 0.05 eV on a centre and 1 point on a share nine times in ten, but another choice of orbitals often changes a share by 10 to 60% of itself, and typically moves a centre by 0.1 eV, or by 0.3 for an early metal's d and 0.7 for a metal's p."}, "notes": ["Our DFT code projects the states on free atoms' orbitals, made orthogonal by Löwdin's method, and our own script averages over energy, so counts and shares are approximate.", "A shell's centre is the mean energy of the middle 80% of its filled states, over all its element's atoms, and its marks are the means around their 10% and 90% points. Its count includes its share of the bonds, so a formally empty shell has one too.", "Energies are from the valence-band top, and states are counted down to −17 eV. A shell may have gaps between its marks, so its centre is a mean and needn't be a level. Weight in a distant band can pull a mark far out, and the centre too.", "The shares of the highest filled and the lowest empty state are means over any states that are degenerate with them. Those within 0.3 eV can differ, since a flatter band nearby can outweigh that state.", "The rest of the states lies in shells that aren't named, such as most elements' outer s, or in no orbital, as between the atoms. Most metals' empty p shells aren't projected on, so their neighbours' counts and shares take in part of that weight.", "The values leave out spin–orbit coupling.", "The remaining notes are on the crystal's structure and ground state.", "Nearly all the compounds of Fr from which the hull is built are copies of like elements' compounds, so a missing competing phase is likelier than usual.", "The gap in r²SCAN+rVV10 is typically 20 to 30% too narrow, by our tests."], "values": {"filled_shells": {"P 3p": {"electrons_per_atom": 2.8, "centre_eV": null, "lower_mark_eV": null, "upper_mark_eV": -3.4}, "S 3p": {"electrons_per_atom": 4.6, "centre_eV": -2.36, "lower_mark_eV": -6.9, "upper_mark_eV": -0.3}}, "shares_within_0.3_eV_of_the_valence_band_top_percent": {"S 3p": 96, "P 3p": 1, "the rest": 4}, "shares_within_0.3_eV_of_the_conduction_band_bottom_percent": {"S 3p": 80, "P 3p": 2, "the rest": 18}, "shares_of_the_highest_filled_state_percent": {"S 3p": 93, "P 3p": 2, "the rest": 5}, "shares_of_the_lowest_empty_state_percent": {"S 3p": 77, "P 3p": 4, "the rest": 18}}, "structure": {"cell": {"a": 7.163, "b": 7.253, "c": 9.795, "alpha": 87.22, "beta": 87.63, "gamma": 87.12}, "sites": [["Fr", "2i", 0.1874, 0.3455, 0.3511], ["Fr", "2i", 0.2236, 0.7798, 0.97], ["P", "2i", 0.2577, 0.2829, 0.772], ["S", "2i", 0.0359, 0.163, 0.703], ["S", "2i", 0.2731, 0.2781, 0.9781], ["S", "2i", 0.3148, 0.5216, 0.672], ["S", "2i", 0.4167, 0.8956, 0.4597], ["S", "2i", 0.4923, 0.9052, 0.2592]], "relaxed_in": "r²SCAN+rVV10", "starting_structure": "a guess, made by putting other elements into another crystal's structure, with its cell estimated from like compounds, by learned potentials and a fit to DFT's volumes"}, "ground_state": {"method": "r²SCAN+rVV10", "program": "our DFT code", "energy_above_hull_meV_per_atom": 0, "magnetic_order": "none"}, "notes_on_the_results": {"notes": ["Part of P 3p lies far down, among the s bands, which pull its lower mark down to −12.4 eV, and can pull its centre too, which comes out at −7.24 eV, so neither is given as a value."]}, "run_times": {"this_property": ["Our DFT code, r²SCAN+rVV10 single point with density of states (16 atoms, 48 k-points, 384-point k-mesh for the density of states): 2.2 min on 16 vCPUs (Intel Xeon)."]}}